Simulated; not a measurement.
{"series": "The size of Ga on a site of Si in crystals with a gap, at the charge 0", "what_changes": "the host", "about": "These values are gathered from the members' own records, and the series may have further members that aren't given here. A pair of members is compared in the methods that have both. The methods disagree on it if two put it in opposite orders, each by more than any stated margin, and it's otherwise too close to tell if one is within that margin. Signs are counted likewise. A percentage is null where the mean size is within the margin. Agreement between methods doesn't show that they're right.", "quantities": [{"quantity": "the relaxation volume, in Å³", "methods_and_checks": ["Plane-wave PAW DFT, from supercells' stresses, with each method on its own lattice. Against measurements, and as a share of their mean size, HSE06 missed the volumes of 12 dopants in Si, Ge, GaAs and diamond by 20% on average, the pressure shifts of 16 levels in Si, Ge, GaAs and InP by 19%, and the traceless dipoles of 6 defects in Si and diamond by 26%, with every clear sign right. Most of those levels' shifts are largely the band's own. No other host was checked, and so no oxide or nitride."], "members": [{"member": "3C-SiC", "HSE06": 4.5, "DD-r²SCAN": 4.4, "r²SCAN": 4.2}, {"member": "4H-SiC", "HSE06": 4.4, "DD-r²SCAN": 4.3, "r²SCAN": 4.2}, {"member": "α-quartz", "note": "This volume may depend on the supercell."}, {"member": "β-Si3N4", "HSE06": 6.9, "DD-r²SCAN": 6.8, "r²SCAN": 6.6}]}]}